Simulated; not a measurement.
{"property": "cleavage with guests", "host": "TaN", "host_structure": "WC-type", "plane": "(1 0 -1 0)", "guest": "Zr on Ta sites", "coverage": "2.95 per nm², which is 1 in 4 of the plane's own cells", "series": ["The cleavage of WC-type TaN on (1 0 -1 0), with guests on Ta sites, 1 in 4 cells", "The cleavage of WC-type TaN on (1 0 -1 0), with Zr on Ta sites"], "definition": "The guests lie in an ordered sheet at the cut. The work of separation is the energy to part the crystal at a cut, per unit area, and so is the sum of the two new faces' energies. The rigid one moves the two sides apart with no atom relaxed, and the traction is its slope with the opening. The relaxed work's change for each guest is the guest's energy on the new face less that in the crystal, which is the segregation energy in Rice and Wang's theory of embrittlement. A negative one weakens the crystal. The number of guests is fixed, as in a fast fracture, and every cell is neutral. The relaxed work takes them from their lowest form in the crystal to their lowest on a face, and the rigid one parts the crystal as it has relaxed around them. The rigid values are those of one cut. The cut one layer further along, or one that leaves the guests on the other half, can be weaker. Other defects of the same atoms in the crystal, such as an interstitial guest beside a vacancy, weren't searched, and may be lower. The z axis is the plane's normal, so a slab's upper face is (1 0 -1 0).", "method": "r²SCAN in VASP 6.6.1 (a patched build), on 40 sites that are 12.7 Å thick, in a cell of 5.87 × 6.47 Å at 63°, with about 12.5 Å of vacuum once they're apart. The learned potential PET-MAD ranked the plane's cuts, of which r²SCAN's lowest was taken, and searched the clean faces for a reconstruction in this cell. It then relaxed the guest from the faces' outermost Ta sites, and from each sort of Ta site in the crystal, in 35 relaxations. r²SCAN relaxed the lowest forms, and every value and structure here is DFT's. In the crystal the plane's lattice and the cell's lean were held, and its height relaxed on the coarser mesh, so the traction at no opening isn't quite zero. Moments were tried with the guest in the crystal and on a face. In the guest's relaxations, the host's own atoms were given moments only on a face whose clean form has some. Proposed forms in which a layer peels off were left out, since in a metastable crystal they begin another phase. So were clean faces on which the search's heat or hard shakes had put an atom on another element's site, or sunk one metal below another, which takes diffusion. The slab's middle, with 8 of its atoms, was held as in the crystal. The rest was relaxed on 16 k-points, and the energy is on 48 k-points, with Methfessel–Paxton smearing of 0.2 eV and, where its faces differ, a dipole correction. A relaxation had that only if the slab has a gap and its two vacuum levels differ by over 1 eV. The closed cell has the same points in the plane, and its cut was opened by lengthening its third vector, with fewer points along that as it opens, which can move the curve's tail by up to 3% of the work. All values are from plane waves to 600 eV and the PAW datasets Ta_sv_GW, N_GW_new and Zr_sv_GW. Stresses were corrected for the basis's Pulay stress. Moments, parallel on each face, were tried on any d elements among the atoms that lose bonds, and then also on any C or N that loses about three or more. A magnetic state is given if it's over 4 meV lower, so where moments are just setting in, a traction can be too high by a few per cent of the peak. PBEsol, RPBE and r²SCAN+rVV10 repeated the key energies, and the traction at r²SCAN's peak, as single points on its structures, strained to their own lattices, but for r²SCAN+rVV10, which is on r²SCAN's. The other functionals had the starting moments of r²SCAN's magnetic states, and tried no others. Bader's charges are from critic2. Neighbours are listed out to 2.72 Å, or to 1.22 times the nearest one's distance if that is more, and gaps are those on the k-mesh. There is no spin–orbit coupling, zero-point motion or temperature.", "known_errors": "Values of this sort haven't been checked against measurements. In a few tests, a finer k-mesh, a thicker slab or single points in a second code, our DFT code, moved a guest's change in the relaxed work by about 0.01 eV, or under 1% of its cell's work. A harder search of 9 random cases moved none by over 0.01 eV. Those forms are included, but a face, or a guest on a site, may have a lower one too. The changes in the rigid work and the traction depend far more on the guest's form, and on how it lies to the cut: with N in AlN, two equally low forms give the first as 0.0 and −1.0 eV. ", "doubts": ["Some of these results are doubtful; see the notes after them."], "change_in_the_relaxed_work_eV_per_guest": {"r2SCAN": -0.51, "PBEsol": -0.4, "RPBE": -0.41, "r2SCAN+rVV10": -0.55}, "agreement_on_that_change": "The methods agree on the sign. They span 0.15 eV, or 32% of their mean size.", "change_in_the_relaxed_work_percent": {"r2SCAN": -5.8, "PBEsol": -4.5, "RPBE": -6.5, "r2SCAN+rVV10": -5.3}, "change_in_the_rigid_work_eV_per_guest": {"r2SCAN": null, "PBEsol": -1.05, "RPBE": -0.99, "r2SCAN+rVV10": null}, "change_in_the_peak_traction_percent": {"r2SCAN": -12.3, "PBEsol": -11.2, "RPBE": -12.3, "r2SCAN+rVV10": -12.0}, "agreement_on_the_traction's_change": "The methods agree on the sign. They span 1.1 percentage points, or 9% of their mean size.", "relaxed_work_of_separation_J_per_m2": {"with_guests": {"r2SCAN": 3.93, "PBEsol": 4.01, "RPBE": 2.72, "r2SCAN+rVV10": 4.68}, "clean": {"r2SCAN": 4.17, "PBEsol": 4.2, "RPBE": 2.92, "r2SCAN+rVV10": 4.94}}, "peak_traction_GPa": {"with_guests": {"r2SCAN": 55.1, "PBEsol": 55.9, "RPBE": 48.5, "r2SCAN+rVV10": 57.2}, "clean": {"r2SCAN": 62.9, "PBEsol": 63.0, "RPBE": 55.3, "r2SCAN+rVV10": 65.0}}, "cut": {"bonds_broken_in_the_cell": "8 Ta–N of 2.23 Å", "outermost_atoms": "4 N on the upper face and 4 Ta on the lower", "gap_between_its_atomic_planes_ang": 1.7}, "perfect_crystal_r2SCAN": {"space_group": "P-6m2 (187)", "conventional_cell_to_which_the_indices_refer": {"a_ang": 2.936, "c_ang": 2.885, "gamma": 120.0}, "atoms": [{"element": "Ta", "neighbours_ang": "6 N at 2.226", "bader_charge_e": 1.64}, {"element": "N", "neighbours_ang": "6 Ta at 2.226", "bader_charge_e": -1.64}]}, "guest_in_the_crystal_r2SCAN": {"distance_from_the_cut's_middle_ang": 0.86, "neighbours_ang": "6 N at 2.273", "bader_charge_e": 1.77, "expansion_along_the_normal_ang": 0.05, "starts_on_the_coarser_mesh": [{"start": "one of the search's", "ended": "as the one given"}], "structure": {"cell_ang": [[0.0, -5.872, 0.0], [5.769, -2.936, 0.0], [0.0, -1.468, 12.762]], "atoms_ang": ["N -1.472 0.021 1.728", "Ta 0.000 -2.944 3.419", "N -1.441 -1.468 4.264", "Ta 0.000 -4.404 5.958", "N -1.442 -2.936 6.806", "Ta 0.000 -5.871 8.503", "N -1.445 -4.405 9.346", "Ta 0.000 -7.335 11.044", "N -1.440 -5.872 11.902", "Ta 2.887 -1.468 0.860", "N 1.472 0.021 1.728", "Ta 2.885 -2.936 3.408", "N 1.441 -1.468 4.264", "Ta 2.885 -4.404 5.958", "N 1.442 -2.936 6.806", "Ta 2.884 -5.872 8.501", "N 1.445 -4.405 9.346", "Ta 2.885 -7.340 11.050", "N 1.440 -5.872 11.902", "Ta 5.769 -1.468 0.852", "N 4.297 -0.021 1.727", "Ta 5.769 -2.928 3.419", "N 4.323 -1.468 4.271", "Ta 5.769 -4.403 5.956", "N 4.327 -2.936 6.806", "Ta 5.769 -5.872 8.503", "N 4.325 -4.403 9.346", "Ta 5.769 -7.345 11.044", "N 4.296 -5.872 11.873", "Ta 8.651 -1.468 0.860", "N 7.241 -0.021 1.727", "Ta 8.654 -2.936 3.408", "N 7.215 -1.468 4.271", "Ta 8.653 -4.404 5.958", "N 7.211 -2.936 6.806", "Ta 8.654 -5.872 8.501", "N 7.214 -4.403 9.346", "Ta 8.654 -7.340 11.050", "N 7.243 -5.872 11.873", "Zr 0.000 -1.468 0.849"]}}, "guest_on_a_face_r2SCAN": {"face": "lower", "height_over_the_host's_outermost_atom_ang": -0.33, "neighbours_ang": "4 N at 2.143", "bader_charge_e": 1.87, "work_function_eV": {"upper_face": 5.45, "lower_face": 3.83}, "starts_on_the_coarser_mesh": [{"start": "one of the search's", "energy_eV": 0.38, "face": "upper", "height_over_the_host's_outermost_atom_ang": -0.44, "neighbours_ang": "4 N at 2.167, 2 N at 2.445"}, {"start": "one of the search's", "ended": "as the one given"}], "structure": {"cell_ang": [[0.0, -5.872, 0.0], [5.769, -2.936, 0.0], [0.0, 0.0, 23.5]], "atoms_ang": ["N -0.037 0.046 5.989", "Ta -0.001 -2.940 8.771", "N -1.446 -1.468 9.657", "Ta 0.001 -4.404 11.335", "N -1.442 -2.936 12.183", "Ta 0.001 -5.872 13.886", "N -1.442 -4.404 14.727", "Ta 0.001 -7.339 16.485", "N -1.442 -5.872 17.085", "Ta 4.319 -1.468 6.451", "N 2.923 0.046 5.989", "Ta 2.887 -2.940 8.771", "N 1.443 -1.468 9.625", "Ta 2.885 -4.404 11.335", "N 1.443 -2.936 12.183", "Ta 2.885 -5.872 13.886", "N 1.443 -4.404 14.726", "Ta 2.885 -7.339 16.485", "N 1.443 -5.871 17.085", "Ta 7.212 -1.468 6.441", "N 5.732 -0.046 5.989", "Ta 5.768 -2.931 8.771", "N 4.332 -1.468 9.657", "Ta 5.770 -4.404 11.335", "N 4.328 -2.936 12.183", "Ta 5.770 -5.871 13.886", "N 4.328 -4.404 14.727", "Ta 5.770 -7.339 16.485", "N 4.328 -5.872 17.085", "Ta 10.105 -1.468 6.451", "N 8.693 -0.046 5.989", "Ta 8.657 -2.931 8.771", "N 7.212 -1.468 9.658", "Ta 8.654 -4.404 11.335", "N 7.212 -2.936 12.183", "Ta 8.655 -5.871 13.886", "N 7.212 -4.404 14.727", "Ta 8.654 -7.339 16.485", "N 7.212 -5.872 17.085", "Zr 1.443 -1.468 6.322"]}}, "clean_slab_r2SCAN": {"work_function_eV": {"upper_face": 5.45, "lower_face": 3.86}, "largest_move_from_the_crystal's_sites_ang": 1.84}, "rigid_opening_with_guests_r2SCAN": {"columns": ["opening_ang", "energy_J_per_m2", "traction_GPa", "largest_moment_muB"], "rows": ["0 | 0.0 | -0.04 | –", "0.25 | 0.64 | 43.8 | –", "0.45 | 1.645 | 54.3 | –", "0.54 | 2.138 | 55.1 | –", "0.65 | 2.74 | 54.1 | –", "0.9 | 4.006 | 46.3 | –", "1.4 | 5.499 | 14.3 | 0.89", "2.2 | 6.143 | 4.12 | 0.85", "apart | 6.297 | – | 0.35"]}, "rigid_opening_clean_r2SCAN": {"columns": ["opening_ang", "energy_J_per_m2", "traction_GPa", "largest_moment_muB"], "rows": ["0 | 0.0 | 0.01 | –", "0.25 | 0.727 | 50.0 | –", "0.45 | 1.879 | 62.3 | –", "0.51 | 2.256 | 62.9 | –", "0.65 | 3.128 | 60.9 | –", "0.9 | 4.535 | 50.7 | –", "1.4 | 6.119 | 12.6 | 0.72", "2.2 | 6.695 | 3.99 | 0.78", "apart | 6.938 | – | 0.2"]}, "notes_on_the_results": {"doubts": ["From either of two starts, a single point for PBEsol's value kept under half the moments of the state that it repeats, so it may be another magnetic state's.", "From either of two starts, a single point for RPBE's value kept under half the moments of the state that it repeats, so it may be another magnetic state's.", "From either of two starts, a single point for r²SCAN+rVV10's value kept under half the moments of the state that it repeats, so it may be another magnetic state's.", "r²SCAN gave the host's atoms at the faces moments of up to 0.2 μB, though the crystal isn't a magnet. It tends to overstate metals' magnetism.", "Even in the plane's own cell, the clean faces are a reconstruction that the search found, and which may need heat to form. Relaxed as they were cut, their work without spin is 1.98 J/m², or 48%, higher.", "In r²SCAN, with or without rVV10, the rigid cut's Ta face has several magnetic orders, and the cuts with and without the guest needn't be in the same one, so those two changes in the rigid work aren't given."]}, "run_times": ["r²SCAN relaxation of the crystal, in VASP (2 atoms): 229 s on 16 vCPUs (AMD EPYC).", "a search of cuts and their faces on the learned potential PET-MAD (10 atoms): 109 s on 16 vCPUs (AMD EPYC).", "r²SCAN relaxation of a slab, in VASP, 2 runs (10 atoms): 263 to 290 s each on 16 vCPUs (AMD EPYC).", "r²SCAN trial of moments, in VASP (10 atoms): 219 s on 16 vCPUs (AMD EPYC).", "r²SCAN relaxation of a slab, from a shake, in VASP (10 atoms): 478 s on 16 vCPUs (AMD EPYC).", "a search of faces in a wider cell on the learned potential PET-MAD (40 atoms): 562 s on 16 vCPUs (AMD EPYC).", "r²SCAN relaxation of a slab, in VASP, 3 runs (40 atoms): 622 to 3,474 s each on 32 vCPUs (AMD EPYC, Intel Xeon).", "r²SCAN trial of moments, in VASP, 4 runs (40 atoms): 821 to 1,871 s each on 32 vCPUs (AMD EPYC, Intel Xeon).", "r²SCAN relaxation of a slab, from a shake, in VASP (40 atoms): 2,639 s on 32 vCPUs (AMD EPYC).", "a search of a guest's sites on the learned potential PET-MAD (40 atoms): 59 s on 16 vCPUs (AMD EPYC).", "r²SCAN single point of the closed cell, in VASP, 3 runs (40 atoms): 424 to 940 s each on 32 vCPUs (AMD EPYC).", "r²SCAN single point of a slab, in VASP, 4 runs (40 atoms): 1,754 to 17,347 s each on 32 vCPUs (AMD EPYC, Intel Xeon).", "r²SCAN single point of a partly opened cut, in VASP, 14 runs (40 atoms): 831 to 5,181 s each on 32 vCPUs (AMD EPYC, Intel Xeon).", "PBEsol relaxation of the crystal, in VASP (2 atoms): 56 s on 16 vCPUs (AMD EPYC).", "PBEsol single point of the closed cell, in VASP, 2 runs (40 atoms): 571 to 699 s each on 32 vCPUs (AMD EPYC, Intel Xeon).", "PBEsol single point of a slab, in VASP, 6 runs (40 atoms): 795 to 2,892 s each on 32 vCPUs (AMD EPYC, Intel Xeon).", "PBEsol single point of a partly opened cut, in VASP, 2 runs (40 atoms): 923 to 984 s each on 32 vCPUs (AMD EPYC).", "RPBE relaxation of the crystal, in VASP (2 atoms): 53 s on 16 vCPUs (AMD EPYC).", "RPBE single point of the closed cell, in VASP, 2 runs (40 atoms): 761 to 1,774 s each on 32 vCPUs (AMD EPYC).", "RPBE single point of a slab, in VASP, 6 runs (40 atoms): 1,080 to 4,256 s each on 32 vCPUs (AMD EPYC, Intel Xeon).", "RPBE single point of a partly opened cut, in VASP, 2 runs (40 atoms): 906 to 956 s each on 32 vCPUs (AMD EPYC, Intel Xeon).", "r²SCAN+rVV10 single point of the closed cell, in VASP, 2 runs (40 atoms): 791 to 1,363 s each on 32 vCPUs (AMD EPYC).", "r²SCAN+rVV10 single point of a slab, in VASP, 5 runs (40 atoms): 1,230 to 22,454 s each on 32 vCPUs (AMD EPYC, Intel Xeon).", "r²SCAN+rVV10 single point of a partly opened cut, in VASP, 2 runs (40 atoms): 1,014 to 1,283 s each on 32 vCPUs (AMD EPYC, Intel Xeon).", "r²SCAN relaxation of the crystal with its guest, in VASP, 2 runs (40 atoms): 1,060 to 1,263 s each on 32 vCPUs (AMD EPYC)."]}